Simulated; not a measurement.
{"formula": "Ti8CO3", "space_group": "C2/m", "property": "Bader charges", "method": {"name": "r²SCAN, with Bader's analysis of the density", "program": "our DFT code", "known_error": "In our tests on over 100 crystals, our DFT code's and VASP's mean charges of an element differed by 0.01 e in the median, and by about 0.3 e at most, in perchlorates, where our DFT code's match a calculation with all the electrons."}, "notes": ["Sites are numbered by element in the order of the structure's list, and are given only where an element's atoms differ by 0.05 e or more.", "A Bader charge is not an oxidation state: in a salt it's usually smaller, and in an alloy it also counts how the atoms share the space.", "Our own script averages the atoms' charges, and gives any maximum of the density on a bond between two like atoms of a non-metal or metalloid to those atoms.", "Electrons between the atoms, as in an electride, count as an atom's unless the density has a maximum there."], "structure": {"cell": {"a": 9.59, "b": 5.975, "c": 7.051, "beta": 132.84}, "sites": [["Ti", "4i", 0.1993, 0, 0.6673], ["Ti", "4i", 0.2938, 0, 0.329], ["Ti", "8j", 0.0455, 0.2475, 0.8346], ["C", "2a", 0, 0, 0], ["O", "2b", 0, 0.5, 0], ["O", "4f", 0.25, 0.25, 0.5]], "relaxed_in": "r²SCAN", "starting_structure": "a guess, made by putting other elements into another crystal's structure, and relaxing or resizing it with learned potentials"}, "values": {"mean_charges_e": {"Ti": 0.81, "C": -2.06, "O": -1.46}, "charges_of_unlike_sites_e": {"Ti1": 0.41, "Ti2": 0.9, "Ti3": 0.96}, "mean_basin_volumes_Å3": {"Ti": 13.1, "C": 12.8, "O": 10.3}}, "ground_state": {"method": "r²SCAN", "program": "our DFT code", "energy_above_hull_meV_per_atom": 10, "magnetic_order": "none"}, "run_times": {"this_property": ["Our DFT code, r²SCAN single point with Bader charges (12 atoms, 648 k-points): 22 s on 16 vCPUs (AMD EPYC)."]}}